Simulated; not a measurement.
{"series": "Diffusion of Zr in place of Si, with one Si vacancy, along grain boundaries of CoSi2 (fluorite)", "what_changes": "the boundary", "about": "These values are gathered from the members' own records, and the series may have further members that aren't given here. A pair of members is compared in the methods that have both. The methods disagree on it if two put it in opposite orders, each by more than any stated margin, and it's otherwise too close to tell if one is within that margin. Signs are counted likewise. A percentage is null where the mean size is within the margin. Agreement between methods doesn't show that they're right.", "quantities": [{"quantity": "migration barrier in the easiest direction, in eV", "methods_and_checks": ["r²SCAN forms and saddles in the DFT code, from a learned potential's search, with the other methods as single points on those structures, scaled to their own lattices. They're at 0 K, with one defect in a small periodic cell. Each migration barrier counts from the lowest state in its own cell, so a boundary that binds the mover can have a higher one than the crystal and still carry more. A migration barrier leaves out the cost of forming the defect. Antisites weren't sought beside a guest, while one of the host's own defects stands for any small group that was found with that atom less or more. Too few measurements could be compared to pass or fail our migration barriers in conducting compounds. The mean error of r²SCAN was 1.56 eV for 3 loosely measured activation energies of guests in films of TiN (205% of their size, with all of ours too high). Such measurements disagree widely, and a film may have open gaps between its grains. "], "members": [{"member": "Σ11 (113)[1-10] symmetric tilt boundary", "note": "For Zr in place of Si, with one Si vacancy, at the boundary: its highest hop along [1-10] moves 4 atoms at once, by 7.6 Å in all, in a cell only 8.4 Å wide, so its barrier may depend on that width. At the boundary a lone Si vacancy's lowest form has antisites in r²SCAN. Those weren't sought systematically beside the guest, so the pair may be only metastable, and its values don't compare with that vacancy's.", "r²SCAN": 3.36, "PBEsol": 3.1, "RPBE": 2.84}, {"member": "Σ5 (310)[001] symmetric tilt boundary", "note": "At the boundary a lone Si vacancy's lowest form has antisites in r²SCAN. Those weren't sought systematically beside the guest, so the pair may be only metastable, and its values don't compare with that vacancy's.", "r²SCAN": 3.37, "PBEsol": 2.9, "RPBE": 2.83}], "agreement": {"margin": 0.05, "all methods": {"on_each_member's_sign": {"agree": 2, "disagree": 0}, "on_each_pair's_order": {"agree": 0, "disagree": 0, "too_close_to_tell": 1}}, "PBEsol against r²SCAN": {"on_each_member's_sign": {"agree": 2, "disagree": 0}, "on_each_pair's_order": {"agree": 0, "disagree": 0, "too_close_to_tell": 1}, "mean_difference": -0.365, "mean_absolute_difference_as_percent_of_the_mean_size": 10.8, "mean_absolute_difference_in_changes_between_members_as_percent_of_their_mean_size": null}, "RPBE against r²SCAN": {"on_each_member's_sign": {"agree": 2, "disagree": 0}, "on_each_pair's_order": {"agree": 0, "disagree": 0, "too_close_to_tell": 1}, "mean_difference": -0.53, "mean_absolute_difference_as_percent_of_the_mean_size": 15.8, "mean_absolute_difference_in_changes_between_members_as_percent_of_their_mean_size": null}}}, {"quantity": "segregation energy of the lowest state, in eV (negative where it's bound)", "methods_and_checks": ["r²SCAN forms and saddles in the DFT code, from a learned potential's search, with the other methods as single points on those structures, scaled to their own lattices. They're at 0 K, with one defect in a small periodic cell. Each migration barrier counts from the lowest state in its own cell, so a boundary that binds the mover can have a higher one than the crystal and still carry more. A migration barrier leaves out the cost of forming the defect. Antisites weren't sought beside a guest, while one of the host's own defects stands for any small group that was found with that atom less or more. Too few measurements could be compared to pass or fail our migration barriers in conducting compounds. The mean error of r²SCAN was 1.56 eV for 3 loosely measured activation energies of guests in films of TiN (205% of their size, with all of ours too high). Such measurements disagree widely, and a film may have open gaps between its grains. "], "members": [{"member": "Σ11 (113)[1-10] symmetric tilt boundary", "note": "For Zr in place of Si, with one Si vacancy, at the boundary: its highest hop along [1-10] moves 4 atoms at once, by 7.6 Å in all, in a cell only 8.4 Å wide, so its barrier may depend on that width. At the boundary a lone Si vacancy's lowest form has antisites in r²SCAN. Those weren't sought systematically beside the guest, so the pair may be only metastable, and its values don't compare with that vacancy's.", "r²SCAN": -3.45, "PBEsol": -3.29, "RPBE": -3.02}, {"member": "Σ5 (310)[001] symmetric tilt boundary", "note": "At the boundary a lone Si vacancy's lowest form has antisites in r²SCAN. Those weren't sought systematically beside the guest, so the pair may be only metastable, and its values don't compare with that vacancy's.", "r²SCAN": -3.31, "PBEsol": -2.97, "RPBE": -2.84}], "agreement": {"margin": 0.05, "all methods": {"on_each_member's_sign": {"agree": 2, "disagree": 0}, "on_each_pair's_order": {"agree": 1, "disagree": 0}}, "PBEsol against r²SCAN": {"on_each_member's_sign": {"agree": 2, "disagree": 0}, "on_each_pair's_order": {"agree": 1, "disagree": 0}, "mean_difference": 0.25, "mean_absolute_difference_as_percent_of_the_mean_size": 7.4, "mean_absolute_difference_in_changes_between_members_as_percent_of_their_mean_size": 128.6}, "RPBE against r²SCAN": {"on_each_member's_sign": {"agree": 2, "disagree": 0}, "on_each_pair's_order": {"agree": 1, "disagree": 0}, "mean_difference": 0.45, "mean_absolute_difference_as_percent_of_the_mean_size": 13.3, "mean_absolute_difference_in_changes_between_members_as_percent_of_their_mean_size": 28.6}}}, {"quantity": "migration barrier in the easiest direction less the perfect crystal's, in eV", "methods_and_checks": ["r²SCAN forms and saddles in the DFT code, from a learned potential's search, with the other methods as single points on those structures, scaled to their own lattices. They're at 0 K, with one defect in a small periodic cell. Each migration barrier counts from the lowest state in its own cell, so a boundary that binds the mover can have a higher one than the crystal and still carry more. A migration barrier leaves out the cost of forming the defect. Antisites weren't sought beside a guest, while one of the host's own defects stands for any small group that was found with that atom less or more. Too few measurements could be compared to pass or fail our migration barriers in conducting compounds. The mean error of r²SCAN was 1.56 eV for 3 loosely measured activation energies of guests in films of TiN (205% of their size, with all of ours too high). Such measurements disagree widely, and a film may have open gaps between its grains. "], "members": [{"member": "Σ11 (113)[1-10] symmetric tilt boundary", "note": "For Zr in place of Si, with one Si vacancy, at the boundary: its highest hop along [1-10] moves 4 atoms at once, by 7.6 Å in all, in a cell only 8.4 Å wide, so its barrier may depend on that width. At the boundary a lone Si vacancy's lowest form has antisites in r²SCAN. Those weren't sought systematically beside the guest, so the pair may be only metastable, and its values don't compare with that vacancy's.", "r²SCAN": 1.38, "PBEsol": 1.19, "RPBE": 1.23}, {"member": "Σ5 (310)[001] symmetric tilt boundary", "note": "At the boundary a lone Si vacancy's lowest form has antisites in r²SCAN. Those weren't sought systematically beside the guest, so the pair may be only metastable, and its values don't compare with that vacancy's.", "r²SCAN": 1.39, "PBEsol": 0.99, "RPBE": 1.22}], "agreement": {"margin": 0.05, "all methods": {"on_each_member's_sign": {"agree": 2, "disagree": 0}, "on_each_pair's_order": {"agree": 0, "disagree": 0, "too_close_to_tell": 1}}, "PBEsol against r²SCAN": {"on_each_member's_sign": {"agree": 2, "disagree": 0}, "on_each_pair's_order": {"agree": 0, "disagree": 0, "too_close_to_tell": 1}, "mean_difference": -0.295, "mean_absolute_difference_as_percent_of_the_mean_size": 21.3, "mean_absolute_difference_in_changes_between_members_as_percent_of_their_mean_size": null}, "RPBE against r²SCAN": {"on_each_member's_sign": {"agree": 2, "disagree": 0}, "on_each_pair's_order": {"agree": 0, "disagree": 0, "too_close_to_tell": 1}, "mean_difference": -0.16, "mean_absolute_difference_as_percent_of_the_mean_size": 11.6, "mean_absolute_difference_in_changes_between_members_as_percent_of_their_mean_size": null}}}, {"quantity": "activation energy of that mover's dilute flux in the easiest direction less the perfect crystal's, in eV (with the segregation energy counted)", "methods_and_checks": ["r²SCAN forms and saddles in the DFT code, from a learned potential's search, with the other methods as single points on those structures, scaled to their own lattices. They're at 0 K, with one defect in a small periodic cell. Each migration barrier counts from the lowest state in its own cell, so a boundary that binds the mover can have a higher one than the crystal and still carry more. A migration barrier leaves out the cost of forming the defect. Antisites weren't sought beside a guest, while one of the host's own defects stands for any small group that was found with that atom less or more. Too few measurements could be compared to pass or fail our migration barriers in conducting compounds. The mean error of r²SCAN was 1.56 eV for 3 loosely measured activation energies of guests in films of TiN (205% of their size, with all of ours too high). Such measurements disagree widely, and a film may have open gaps between its grains. "], "members": [{"member": "Σ11 (113)[1-10] symmetric tilt boundary", "note": "For Zr in place of Si, with one Si vacancy, at the boundary: its highest hop along [1-10] moves 4 atoms at once, by 7.6 Å in all, in a cell only 8.4 Å wide, so its barrier may depend on that width. At the boundary a lone Si vacancy's lowest form has antisites in r²SCAN. Those weren't sought systematically beside the guest, so the pair may be only metastable, and its values don't compare with that vacancy's.", "r²SCAN": -2.06, "PBEsol": -2.1, "RPBE": -1.79}, {"member": "Σ5 (310)[001] symmetric tilt boundary", "note": "At the boundary a lone Si vacancy's lowest form has antisites in r²SCAN. Those weren't sought systematically beside the guest, so the pair may be only metastable, and its values don't compare with that vacancy's.", "r²SCAN": -1.91, "PBEsol": -1.98, "RPBE": -1.62}], "agreement": {"margin": 0.05, "all methods": {"on_each_member's_sign": {"agree": 2, "disagree": 0}, "on_each_pair's_order": {"agree": 1, "disagree": 0}}, "PBEsol against r²SCAN": {"on_each_member's_sign": {"agree": 2, "disagree": 0}, "on_each_pair's_order": {"agree": 1, "disagree": 0}, "mean_difference": -0.055, "mean_absolute_difference_as_percent_of_the_mean_size": 2.8, "mean_absolute_difference_in_changes_between_members_as_percent_of_their_mean_size": 20.0}, "RPBE against r²SCAN": {"on_each_member's_sign": {"agree": 2, "disagree": 0}, "on_each_pair's_order": {"agree": 1, "disagree": 0}, "mean_difference": 0.28, "mean_absolute_difference_as_percent_of_the_mean_size": 14.1, "mean_absolute_difference_in_changes_between_members_as_percent_of_their_mean_size": 13.3}}}]}